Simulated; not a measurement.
{"formula": "Ni3CoTe8", "space_group": "C2/m", "property": "orbital make-up of the electronic states", "method": {"name": "r²SCAN+rVV10, with Löwdin's projections of the states", "program": "our DFT code", "known_error": "In our tests on 61 crystals, our DFT code and VASP agreed within 0.05 eV on a centre and 1 point on a share nine times in ten, but another choice of orbitals often changes a share by 10 to 60% of itself, and typically moves a centre by 0.1 eV, or by 0.3 for an early metal's d and 0.7 for a metal's p."}, "notes": ["Our DFT code projects the states on free atoms' orbitals, made orthogonal by Löwdin's method, and our own script averages over energy, so counts and shares are approximate.", "A shell's centre is the mean energy of the middle 80% of its filled states, over all its element's atoms, and its marks are the means around their 10% and 90% points. Its count includes its share of the bonds, so a formally empty shell has one too.", "Energies are from the Fermi level, and states are counted down to −12 eV, or −17 for Te 5s and Te 5p. A shell may have gaps between its marks, so its centre is a mean and needn't be a level. Weight in a distant band can pull a mark far out, and the centre too.", "Densities of states are of both spins, and are converged to about 5%, except beside narrow peaks and in dips. Those at the Fermi level are averaged over about 0.1 eV, so beside a steep edge they take in its tail.", "The rest of the states lies in shells that aren't named, such as most elements' outer s, or in no orbital, as between the atoms. Most metals' empty p shells aren't projected on, so their neighbours' counts and shares take in part of that weight.", "These states are calculated without spin–orbit coupling, which would split Te 5p."], "values": {"filled_shells": {"Ni 3d": {"electrons_per_atom": 8.8, "centre_eV": -2.6, "lower_mark_eV": -4.1, "upper_mark_eV": -1.6}, "Co 3d": {"electrons_per_atom": 8.0, "centre_eV": -1.86, "lower_mark_eV": -3.7, "upper_mark_eV": -0.9}, "Te 5s": {"electrons_per_atom": 1.9, "centre_eV": -11.78, "lower_mark_eV": -13.3, "upper_mark_eV": -7.6}, "Te 5p": {"electrons_per_atom": 4.2, "centre_eV": -3.6, "lower_mark_eV": -6.2, "upper_mark_eV": -0.9}}, "states_at_the_fermi_level_per_eV_per_atom": 0.43, "mean_states_per_eV_per_atom_in_ranges_from_the_fermi_level": {"−1.5 to 0 eV": 0.63, "−0.3 to 0 eV": 0.39, "0 to 0.3 eV": 0.5, "0 to 1.5 eV": 0.6}, "shares_at_the_fermi_level_percent": {"Te 5p": 59, "Ni 3d": 25, "Co 3d": 8, "Te 5s": 3, "the rest": 4}, "states_at_the_fermi_level_per_eV_per_atom_of_its_element": {"Ni 3d": 0.44, "Co 3d": 0.42, "Te 5s": 0.022, "Te 5p": 0.38}}, "structure": {"cell": {"a": 10.674, "b": 7.676, "c": 8.502, "beta": 128.54}, "sites": [["Ni", "2a", 0, 0, 0], ["Ni", "4f", 0.25, 0.25, 0.5], ["Co", "2b", 0, 0.5, 0], ["Te", "4i", 0.0476, 0, 0.3341], ["Te", "4i", 0.4539, 0, 0.6692], ["Te", "8j", 0.2031, 0.2533, 0.1622]], "relaxed_in": "r²SCAN+rVV10", "starting_structure": "a guess, made by putting other elements into a known structure and scaling its cell"}, "ground_state": {"method": "r²SCAN+rVV10", "program": "our DFT code", "energy_above_hull_meV_per_atom": 0, "magnetic_order": "none"}, "notes_on_the_results": {"notes": ["Within 1.5 eV of the Fermi level the density of states, per eV and atom and averaged over about 0.1 eV, is highest (1.23) at the lower end of that range. Within 1.5 eV of the Fermi level it is lowest (0.38) at −0.30 eV."]}, "run_times": {"this_property": ["Our DFT code, r²SCAN+rVV10 single point with density of states (12 atoms, 7×7×7 k-mesh, 12×12×12 k-mesh for the density of states): 2.5 min on 16 vCPUs (Intel Xeon)."]}}